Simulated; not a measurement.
{"property": "segregation of a dopant, solute or vacancy to a planar fault", "host": "Al3Sc", "host_structure": "L1₂", "fault": "antiphase boundary on (1 1 1), with a shift of 1/2[1 -1 0]", "guest": "Mg on a site of Sc", "series": ["Guests on sites of Sc at the antiphase boundary on (1 1 1), with a shift of 1/2[1 -1 0] in L1₂ Al3Sc"], "definition": "A segregation energy is that of the cell with the guest at a site, less that with it at the reference, 10.6 Å from the fault's middle. A negative one means that the fault binds the guest.", "method": "r²SCAN in VASP 6.6.1, with plane waves and PAW, in a fixed periodic cell of 120 sites, in which the faults lie 24 Å apart and the guest 10.0 Å from its images. The learned potential PET-MAD, which knows no charge, relaxed 15 starts, with the guest or its neighbours pushed off each site. r²SCAN relaxed every atom, from each ideal site, with no shake to break a start's symmetry. It took the PAW files Sc_sv, Al and Mg, and our own optimiser moved the atoms. Any Bader charges are critic2's, on VASP's grid, and any moments are within the PAW spheres. The plane waves had a cutoff of 350 eV, with Gaussian smearing of 0.2 eV, and energies are taken to zero width. It was relaxed on 3×3×1 k-points, and its energy is on 7×7×2. Each final structure was run with and without spin, on the coarser mesh, and the lower state kept. PBEsol and RPBE repeated the main sites as single points on r²SCAN's structures, at 350 and 350 eV. The structures were scaled by 0.997 for PBEsol and 1.012 for RPBE, which brings the pure host to that functional's own volume. There is no spin–orbit coupling, and no vibration or temperature. Neighbours are listed out to 3.52 Å, or to 1.22 times the nearest one's distance if that is more. The clean fault's and the perfect crystal's values are from smaller cells, with their own meshes and cutoffs.", "known_errors": "These segregation energies haven't been checked against measurements. Wider or longer cells, or denser k-meshes, moved the energies of ten substitutional solutes in nonmagnetic elemental metals by 0.005 eV (5%) on average, and at most by 0.02. Larger cells weren't tried in compounds. A search with three times the starts and no symmetry changed one of 13 cases drawn at random, none of them an interstitial, by over 0.01 eV. That was Ni in TiN, by 0.06, which can leave its site in several directions. A metal's expansion is an estimate, corrected by the finer mesh's stress and a guessed stiffness, and can differ by 0.05 Å from its relaxed structure's. Any checks and tests that are quoted were made in another program, our DFT code, on like cells. On six nonmagnetic solutes in metals, the two programs' segregation energies differed on average by 0.005 eV (6%) in r²SCAN, and 0.006 (9%) in PBEsol and RPBE.", "doubts": ["Some of these results are doubtful; see the notes after them."], "segregation_energy_on_the_site_nearest_the_fault's_middle_eV": {"r2SCAN": -0.501, "PBEsol": -0.485, "RPBE": -0.429}, "agreement": "The methods agree on the sign. They span 0.072, or 15% of their mean size.", "sites": [{"height_ang": -1.25, "segregation_energy_eV": {"r2SCAN": -0.501, "PBEsol": -0.485, "RPBE": -0.429}, "r2SCAN": {"without_the_guest": {"neighbours_ang": "1 Al at 2.818, 2 Al at 2.831, 4 Al at 2.893, 2 Al at 2.900, 2 Al at 3.034, 1 Sc at 3.127"}, "neighbours_ang": "1 Al at 2.851, 2 Al at 2.878, 4 Al at 2.890, 2 Al at 2.900, 2 Al at 2.971, 1 Sc at 3.027", "move_off_the_site_ang": 0.12, "bader_charge_e": 1.5, "segregation_on_the_coarser_mesh_eV": -0.54}}, {"height_ang": -3.52, "segregation_energy_eV": {"r2SCAN": -0.158, "PBEsol": -0.174, "RPBE": -0.157}, "r2SCAN": {"without_the_guest": {"neighbours_ang": "6 Al at 2.889, 3 Al at 2.907, 1 Al at 2.929, 2 Al at 2.984"}, "neighbours_ang": "6 Al at 2.884, 1 Al at 2.893, 3 Al at 2.944, 2 Al at 2.953", "move_off_the_site_ang": 0.07, "bader_charge_e": 1.5, "segregation_on_the_coarser_mesh_eV": -0.159}}, {"height_ang": -5.89, "segregation_energy_eV": {"r2SCAN": 0.001}, "r2SCAN": {"without_the_guest": {"neighbours_ang": "1 Al at 2.879, 8 Al at 2.889, 3 Al at 2.902"}, "neighbours_ang": "1 Al at 2.863, 4 Al at 2.874, 4 Al at 2.878, 3 Al at 2.896", "move_off_the_site_ang": 0.0, "bader_charge_e": 1.6, "segregation_on_the_coarser_mesh_eV": 0.011}}, {"height_ang": -8.27, "segregation_energy_eV": {"r2SCAN": -0.038}, "r2SCAN": {"without_the_guest": {"neighbours_ang": "3 Al at 2.883, 6 Al at 2.889, 3 Al at 2.899"}, "neighbours_ang": "9 Al at 2.881, 3 Al at 2.887", "move_off_the_site_ang": 0.01, "bader_charge_e": 1.5, "segregation_on_the_coarser_mesh_eV": -0.022}}, {"height_ang": -10.63, "role": "the reference", "stands_at_eV": 0.0, "r2SCAN": {"without_the_guest": {"neighbours_ang": "10 Al at 2.890, 2 Al at 2.895"}, "neighbours_ang": "6 Al at 2.880, 6 Al at 2.887", "move_off_the_site_ang": 0.0, "bader_charge_e": 1.6}}], "change_in_the_fault's_energy_for_each_percent_of_those_sites_mJ_per_m2": {"about": "It's an estimate for dilute guests spread at random, with no segregation. One part sums the energies on the 6 atomic planes of Sc nearest the fault, and is uncertain by about 1.3, from the reference alone. The other is from the fault's own stress, as each per cent changes the lattice by +0.005%, taken as alike along all axes.", "r2SCAN": -7.3, "its_parts": {"from_the_sites": -7.3, "from_the_lattice": 0.0}}, "relaxation_volume_at_the_reference_from_the_cell's_pressure_r2SCAN_ang3": 0.9, "clean_fault_r2SCAN": {"energy_mJ_per_m2": 604, "expansion_along_the_normal_ang": 0.19, "volume_for_each_site_ang3": 17.21}, "perfect_crystal_r2SCAN": {"space_group": "Pm-3m (221)", "unstrained_cell_to_which_the_indices_refer": {"a_ang": 4.086, "b_ang": 4.086, "c_ang": 4.086, "alpha": 90.0, "beta": 90.0, "gamma": 90.0}, "bulk_modulus_at_fixed_shape_and_sites_GPa": 94}, "structures_r2SCAN": {"about": "The atoms are those nearest the guest, in Å from it, with z along the fault's normal.", "cell_ang": [[8.668, -5.004, 0.0], [0.0, 10.009, 0.0], [-1.323, -0.764, 23.809]], "at_a_height_of_-1.25_ang": ["Mg 0.000 0.000 0.000", "Al 1.401 0.809 -2.348", "Al 2.876 -0.013 0.087", "Al 1.427 2.497 0.087", "Al 1.407 -2.523 0.049", "Al -1.481 2.480 0.049", "Al -1.490 0.796 -2.346", "Al -0.056 -1.688 -2.346", "Al -1.464 -2.502 0.078", "Al -2.899 -0.017 0.078", "Al 1.507 -0.824 2.424", "Al 0.040 1.717 2.424", "Sc -1.376 -0.794 2.577", "Sc 2.854 -1.709 -2.371", "Sc -0.053 3.326 -2.371", "Al 0.067 -3.302 2.444", "Al -2.826 1.709 2.444", "Sc -2.961 -1.709 -2.389", "Al 2.938 1.696 2.430", "Al 4.267 0.801 -2.376", "Al 2.827 3.295 -2.376", "Al 4.300 2.483 0.033", "Al -2.840 -3.300 2.388", "Al -4.278 -0.810 2.388", "Al 4.317 -2.515 0.091", "Al -0.020 4.996 0.091", "Al 1.391 -0.863 -4.734", "Al -0.052 1.636 -4.734", "Al -2.933 3.294 -2.377", "Al 1.386 -4.187 -2.377"], "at_the_reference": ["Mg 0.000 0.000 0.000", "Al 1.439 2.495 0.001", "Al 2.880 -0.001 0.001", "Al 1.439 -2.494 0.001", "Al -1.441 2.493 0.001", "Al -1.439 -2.496 0.001", "Al -2.881 0.001 0.001", "Al -0.001 -1.666 -2.357", "Al -1.443 0.832 -2.357", "Al 1.441 0.832 -2.359", "Al 1.437 -0.831 2.363", "Al -0.002 1.660 2.363", "Al -1.442 -0.832 2.360", "Sc 2.899 1.674 2.355", "Sc -0.002 -3.352 2.355", "Sc -2.904 1.674 2.355", "Sc 2.901 -1.675 -2.363", "Sc 0.000 3.349 -2.363", "Sc -2.902 -1.675 -2.362", "Al -0.001 -5.003 0.000", "Al -4.334 2.501 0.000", "Al 4.333 2.502 0.002", "Al 4.330 0.828 -2.366", "Al 2.883 3.336 -2.366", "Al 1.447 -4.164 -2.366", "Al -2.883 3.336 -2.366", "Al -1.451 0.838 4.721", "Al 0.000 -1.676 4.721", "Al -1.455 4.165 2.372", "Al 2.880 -3.342 2.372"]}, "notes_on_the_results": {"doubts": ["The two farthest sites differ by 0.038 eV, or 8% of the largest energy near the fault, so the reference is that uncertain."]}, "run_times": ["r²SCAN relaxation of the perfect crystal, in VASP (4 atoms): 449 s on 16 vCPUs (AMD EPYC).", "a search of a boundary's structures on the learned potential PET-MAD (40 atoms): 44 s on 16 vCPUs (AMD EPYC).", "r²SCAN relaxation of a fault, with single points of it and of the perfect crystal, in VASP (40 atoms): 6,712 s on 32 vCPUs (AMD EPYC).", "a search of a guest's sites and forms on the learned potential PET-MAD (120 atoms): 40 s on 16 vCPUs (AMD EPYC).", "r²SCAN runs of the wide cell without a guest, in VASP, 2 runs (120 atoms): 4,588 to 8,049 s each on 32 vCPUs (AMD EPYC).", "r²SCAN relaxation and single point of a guest at one site, in VASP, 5 runs (120 atoms): 3,137 to 7,239 s each on 32 vCPUs (AMD EPYC, Intel Xeon).", "PBEsol search for the perfect crystal's volume, in VASP (4 atoms): 79 s on 16 vCPUs (AMD EPYC).", "PBEsol single points on r²SCAN's structures, in VASP, 3 runs (120 atoms): 2,909 to 3,485 s each on 32 vCPUs (AMD EPYC, Intel Xeon).", "RPBE search for the perfect crystal's volume, in VASP (4 atoms): 104 s on 16 vCPUs (AMD EPYC).", "RPBE single points on r²SCAN's structures, in VASP, 3 runs (120 atoms): 2,580 to 4,879 s each on 32 vCPUs (AMD EPYC)."]}